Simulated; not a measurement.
{"material": "P-1 Ca₂V₂O₇(101) on P4/nmm Ba₂OTe(001)", "family": "junctions of semiconductors and insulators", "design": {"substrate": "Ba2OTe", "film": "Ca2V2O7", "fit": 1}, "method": "One abrupt interface between two stoichiometric slabs in vacuum, at 0 K, with the film strained to the substrate. Indices are on the axes of each space group's standard setting. Each crystal was relaxed beforehand in r²SCAN+rVV10 in VASP. The learned potential PET-MAD ranked its faces and endings, and with D3 chose the arrangement, and but for magnetic metals and some other magnets set the film's thinning and inner displacements and each slab's far face, which DFT holds as they are. r²SCAN+rVV10 in our DFT code (PAW, 480 eV, dipole correction) relaxed up to 6 Å on each side of the interface, and the same atoms of each slab alone, for up to three pairs of endings. The values are those of the pair with the highest work of separation less the cost of its two cuts, which is the potential's less what the bare slabs gain in DFT. Band edges are those of the unstrained bulk crystals in HSE06, plus any spin–orbit shift from r²SCAN in VASP, lined up by the atoms' potentials in each slab's middle, and followed to the interface along any field there.", "check_against_measurements": {"summary": "The valence offsets were compared with published measurements on 103 pairs, whatever face was measured, and the conduction offsets on 40, many of them derived from measured gaps. They were 0.91 and 0.93 eV off (root mean square). Half of the valence offsets were within 0.38 eV, but 19 missed by over 1 eV, and the worst by 3.9 eV. Sorted afterwards, those with a face that is said to be made neutral by a partly filled plane, or with a warning of a field, did no better than predicting no change, and those with a gap of over 6 eV were about 1.2 eV off. The work and the dipole are unchecked. About a fifth of the library was added after this comparison: most of its magnets, ordered alloys and semimetals, every crystal of over 24 atoms, and those with Pr, Nd or a noble gas.", "properties": {"valence offset": {"bar": "missed, with a mean error in a change of 0.92 eV, against a bar of 0.35 and 1.76 for predicting no change", "least_change_taken_as_resolved": "0.95 eV"}, "conduction offset": {"bar": "missed, with a mean error in a change of 0.70 eV, against a bar of 0.35 and 1.42 for predicting no change", "least_change_taken_as_resolved": "0.95 eV"}}}, "warnings": ["Nothing tests how far the two crystals would react in time, or whether this interface could be grown. Other faces, endings or oxygen contents can give very different values."], "substrate": {"formula": "Ba2OTe", "space_group": "P4/nmm", "lattice_lengths_A": [5.042, 5.042, 9.982], "face": "(001)", "cells_in_the_ending": 1, "outer_planes_before_relaxing": "Ba, Te at 0.4 Å, O at 2.4 Å", "on_the_relaxed_bare_face": "each element's outermost atom lies at a depth of 0.0 Å for Ba, 0.3 Å for Te and 2.4 Å for O", "hse06_gap_eV": 2.42, "r2scan_rvv10_gap_without_spin_orbit_coupling_eV": 2.1, "spin_orbit_coupling_included": true, "bare_ionisation_energy_eV": 4.44, "bare_electron_affinity_eV": 2.03}, "film": {"formula": "Ca2V2O7", "space_group": "P-1", "lattice_lengths_A": [6.649, 6.915, 6.995], "face": "(101)", "cells_in_the_ending": 1, "outer_planes_before_relaxing": "CaO, V at 0.8 Å, O₂ at 1.3 Å, O₂ at 2.0 Å", "on_the_relaxed_bare_face": "each element's outermost atom lies at a depth of 0.0 Å for O, 0.6 Å for Ca and 1.1 Å for V", "note": "The lattice lengths are the unstrained crystal's, and the bare levels the strained film's.", "hse06_gap_eV": 4.51, "r2scan_rvv10_gap_without_spin_orbit_coupling_eV": 3.19, "spin_orbit_coupling_included": false, "bare_ionisation_energy_eV": 7.29, "bare_electron_affinity_eV": 2.78}, "fit": "1 cell of Ca₂V₂O₇(101) on 2 of Ba₂OTe(001), with [10-1] along [110], in 50.8 Å² and 120 atoms; the film is strained by +4.1% and −2.2% in the plane and +0.0% along its normal", "values": {"valence_offset_eV": -3.01, "conduction_offset_eV": -0.92, "work_of_separation_J_per_m2": 0.47, "shortest_distance_across_A": 2.79, "interface_dipole_eV": -0.16, "alignment": "staggered (type II), with the lower conduction edge in Ca₂V₂O₇ and the higher valence edge in Ba₂OTe"}, "standard_errors": {}, "definitions": {"valence_offset_eV": "The film's valence edge less the substrate's.", "conduction_offset_eV": "The film's conduction edge less the substrate's.", "work_of_separation_J_per_m2": "The energy to part the interface into two relaxed slabs, with the film still strained.", "shortest_distance_across_A": "The shortest distance between an atom of the substrate and one of the film.", "interface_dipole_eV": "How far joining raises the film's levels against the substrate's, from where a common vacuum level puts them."}, "search": ["the learned potential PET-MAD, with D3's dispersion, relaxed 32 placings, and has a work of separation of 0.59 J/m² for this one", "Ba₂OTe ends, before relaxing and in one cell of its face, in Ba, Te at 0.4 Å, O at 2.4 Å", "Ca₂V₂O₇ ends, before relaxing and in one cell of its face, in CaO, V at 0.8 Å, O₂ at 1.3 Å, O₂ at 2.0 Å"], "other_endings": [], "bonding": "shortest distance across 2.79 Å (O–Ba, the film's atom first); contacts within 1.17 times their covalent radii and 0.7 Å of both atoms' shortest: O–Ba 3.9 per nm² at 2.79–3.22 Å, Ca–Te 2.0 per nm² at 3.11 Å", "structure": {"cell_A": [[5.042, 5.042, 0.0], [-5.042, 5.042, 0.0], [0.0, 0.0, 56.0]], "symbols": "Ba Te O Ba Ba O Te Ba Ba Te O Ba Ba O Te Ba Ba Te O Ba Ba O Te Ba Ba Te O Ba Ba O Te Ba O Ca V O O O O O Ca O V V O Ca O O O O O O V Ca Ca V O O O O O O Ca O V V O Ca O O O O O O V Ca Ca V O O O O O O Ca O V V O Ca O O O O O O V Ca Ca V O O O O O O Ca O V V O Ca O O O O O V Ca O", "substrate_atoms": 32, "positions_from_the_learned_potential_A": [[0.0, 2.52, 6.76], [-2.52, 5.04, 7.09], [0.0, 2.53, 9.14], [5.04, 5.04, 10.05], [2.51, 2.52, 10.05], [-2.52, 5.04, 10.93], [0.0, 2.52, 13.01], [-2.52, 5.04, 13.36], [0.0, 2.52, 16.68], [-2.52, 5.04, 17.03], [0.0, 2.52, 19.12], [-0.01, 0.03, 20.07], [2.52, 2.53, 20.06], [-2.49, 5.02, 20.97], [0.06, 2.47, 22.86], [-2.43, 4.97, 23.36], [0.0, 7.57, 6.76], [2.52, 5.04, 7.09], [0.0, 7.57, 9.14], [-0.01, 5.04, 10.05], [2.51, 7.56, 10.05], [2.52, 5.04, 10.93], [0.0, 7.56, 13.01], [2.52, 5.04, 13.36], [0.0, 7.56, 16.68], [2.52, 5.04, 17.03], [0.0, 7.56, 19.12], [0.0, 5.03, 20.01], [2.52, 7.57, 20.03], [2.5, 5.07, 20.87], [-0.09, 7.64, 22.88], [2.44, 5.06, 23.39], [-0.29, 5.94, 49.24], [1.31, 4.44, 48.57], [-1.36, 6.58, 48.12], [-1.76, 8.27, 48.28], [-2.71, 5.67, 47.92], [0.08, 3.27, 47.21], [2.23, 5.85, 47.06], [-0.58, 6.28, 46.47], [3.98, 4.4, 46.31], [1.17, 8.34, 46.3], [1.11, 6.68, 46.08], [0.45, 2.78, 45.66], [0.33, 1.09, 45.57], [-2.52, 5.01, 45.56], [2.12, 3.19, 45.26], [-0.71, 3.54, 44.6], [1.44, 6.27, 44.48], [4.05, 4.24, 44.03], [-1.79, 6.31, 43.78], [-3.38, 4.02, 43.46], [-2.09, 7.92, 43.44], [-1.91, 2.09, 43.14], [0.09, 5.14, 42.94], [0.26, 9.35, 42.62], [1.53, 3.2, 42.62], [-0.09, 0.87, 42.25], [-0.83, 7.99, 42.06], [1.8, 6.03, 41.55], [-1.09, 3.7, 41.47], [-3.89, 3.91, 40.83], [0.7, 2.25, 40.59], [-2.24, 6.07, 40.53], [-2.27, 4.39, 40.39], [2.24, 5.6, 39.95], [2.2, 3.92, 39.81], [-0.74, 7.74, 39.75], [3.85, 6.09, 39.51], [1.05, 6.29, 38.87], [-1.84, 3.96, 38.79], [0.79, 2.0, 38.28], [0.06, 9.13, 38.09], [-1.57, 6.79, 37.72], [-0.3, 0.64, 37.72], [-0.12, 4.85, 37.4], [1.88, 7.89, 37.2], [-2.99, 7.06, 36.88], [3.33, 5.95, 36.88], [1.7, 3.62, 36.51], [-4.08, 5.71, 36.32], [-1.45, 3.74, 35.81], [0.7, 6.45, 35.73], [-2.1, 6.66, 35.09], [2.49, 5.0, 34.85], [-0.45, 8.82, 34.79], [-0.48, 7.15, 34.65], [-1.01, 3.31, 34.21], [-1.05, 1.63, 34.07], [-3.99, 5.45, 34.0], [0.6, 3.8, 33.77], [-2.2, 4.0, 33.13], [-0.05, 6.72, 33.05], [2.58, 4.75, 32.54], [-3.19, 6.84, 32.35], [0.22, 9.54, 31.98], [1.49, 3.39, 31.98], [1.67, 7.6, 31.66], [-1.4, 5.56, 31.53], [3.84, 4.83, 31.18], [0.09, 3.69, 31.12], [3.54, 6.44, 30.83], [2.75, 3.48, 30.57], [0.28, 6.45, 30.12], [-2.58, 4.13, 29.93], [-0.36, 9.58, 29.3], [-0.71, 2.69, 29.13], [1.47, 1.55, 28.99], [-3.74, 4.91, 28.87], [0.63, 6.05, 28.54], [0.63, 4.4, 28.29], [2.83, 3.29, 28.33], [2.33, 6.51, 28.16], [-0.49, 6.86, 27.53], [-3.45, 4.43, 27.29], [-0.47, 2.03, 26.81], [3.45, 4.56, 26.24], [3.18, 6.24, 26.58], [0.35, 8.22, 25.97], [2.22, 6.93, 25.36]], "relaxed_positions_A": [[0.0, 2.52, 6.76], [-2.52, 5.04, 7.09], [0.0, 2.53, 9.14], [5.04, 5.04, 10.05], [2.51, 2.52, 10.05], [-2.52, 5.04, 10.93], [0.0, 2.52, 13.01], [-2.52, 5.04, 13.36], [0.0, 2.52, 16.68], [-2.52, 5.04, 17.03], [0.0, 2.52, 19.12], [-0.01, 0.02, 20.03], [2.51, 2.54, 20.02], [-2.49, 5.04, 20.94], [0.05, 2.47, 22.93], [-2.44, 5.02, 23.29], [0.0, 7.57, 6.76], [2.52, 5.04, 7.09], [0.0, 7.57, 9.14], [-0.01, 5.04, 10.05], [2.51, 7.56, 10.05], [2.52, 5.04, 10.93], [0.0, 7.56, 13.01], [2.52, 5.04, 13.36], [0.0, 7.56, 16.68], [2.52, 5.04, 17.03], [0.0, 7.56, 19.12], [0.01, 5.03, 19.98], [2.52, 7.57, 20.0], [2.49, 5.08, 20.89], [-0.09, 7.65, 22.9], [2.43, 5.07, 23.35], [-0.28, 5.93, 49.26], [1.32, 4.43, 48.59], [-1.35, 6.57, 48.14], [-1.75, 8.26, 48.3], [-2.7, 5.66, 47.94], [0.1, 3.26, 47.23], [2.24, 5.84, 47.08], [-0.57, 6.27, 46.49], [4.0, 4.4, 46.33], [1.18, 8.33, 46.32], [1.12, 6.68, 46.1], [0.46, 2.77, 45.68], [0.34, 1.08, 45.59], [-2.51, 5.0, 45.58], [2.13, 3.18, 45.28], [-0.7, 3.54, 44.62], [1.46, 6.26, 44.5], [4.06, 4.23, 44.05], [-1.78, 6.3, 43.8], [-3.37, 4.01, 43.49], [-2.08, 7.91, 43.46], [-1.9, 2.09, 43.16], [0.1, 5.13, 42.97], [0.27, 9.34, 42.64], [1.55, 3.19, 42.64], [-0.08, 0.86, 42.27], [-0.82, 7.99, 42.08], [1.81, 6.02, 41.57], [-1.08, 3.69, 41.49], [-3.88, 3.9, 40.85], [0.71, 2.24, 40.61], [-2.23, 6.06, 40.56], [-2.26, 4.39, 40.41], [2.25, 5.59, 39.98], [2.21, 3.91, 39.83], [-0.73, 7.73, 39.77], [3.86, 6.08, 39.53], [1.06, 6.28, 38.9], [-1.83, 3.95, 38.82], [0.8, 1.99, 38.3], [0.07, 9.12, 38.12], [-1.56, 6.78, 37.74], [-0.29, 0.63, 37.74], [-0.11, 4.84, 37.42], [1.89, 7.88, 37.22], [-2.98, 7.06, 36.9], [3.34, 5.94, 36.9], [1.72, 3.61, 36.53], [-4.07, 5.7, 36.34], [-1.44, 3.73, 35.83], [0.71, 6.44, 35.75], [-2.09, 6.65, 35.11], [2.5, 5.0, 34.87], [-0.44, 8.82, 34.82], [-0.47, 7.14, 34.67], [-1.0, 3.3, 34.23], [-1.04, 1.62, 34.09], [-3.98, 5.44, 34.03], [0.61, 3.79, 33.79], [-2.19, 3.99, 33.15], [-0.04, 6.71, 33.07], [2.59, 4.75, 32.56], [-3.18, 6.83, 32.37], [0.23, 9.54, 32.0], [1.5, 3.38, 32.0], [1.68, 7.59, 31.68], [-1.41, 5.57, 31.5], [3.86, 4.82, 31.18], [0.1, 3.69, 31.17], [3.56, 6.44, 30.89], [2.74, 3.47, 30.59], [0.28, 6.47, 30.16], [-2.58, 4.11, 29.99], [-0.37, 9.55, 29.36], [-0.71, 2.69, 29.16], [1.48, 1.53, 29.06], [-3.74, 4.89, 28.92], [0.64, 6.06, 28.57], [0.61, 4.4, 28.35], [2.81, 3.27, 28.31], [2.35, 6.47, 28.23], [-0.46, 6.87, 27.55], [-3.46, 4.4, 27.36], [-0.46, 2.02, 26.89], [3.48, 4.53, 26.34], [3.21, 6.22, 26.63], [0.36, 8.22, 25.92], [2.22, 6.9, 25.45]], "largest_force_eV_per_A": 0.035}, "run_times": ["structure search with the learned potential PET-MAD and D3 (120 atoms): 351 s on 16 vCPUs (AMD EPYC).", "r²SCAN+rVV10 potentials and edges of a bulk crystal in our DFT code, 2 runs (8 to 22 atoms): 6 to 8 s each on 16 vCPUs (AMD EPYC).", "HSE06 band edges of a bulk crystal in our DFT code (8 atoms): 8 s on 16 vCPUs (AMD EPYC).", "HSE06 band edges of a bulk crystal in our DFT code (22 atoms): 12 s on 60 vCPUs (AMD EPYC).", "r²SCAN+rVV10 relaxation of a slab in our DFT code, 3 runs (32 to 120 atoms): 23 to 211 s each on 16 vCPUs (Intel Xeon).", "r²SCAN+rVV10 single point of a slab in our DFT code, 3 runs (32 to 120 atoms): 38 to 165 s each on 16 vCPUs (AMD EPYC, Intel Xeon)."]}